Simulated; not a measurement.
{"series": "The 180° wall on (10-10), the zigzag inversion boundary IDB*, in AlN, with Sc in place of Al paired with O in place of N, with a charge of +1, at (0.333, 0.667, 0) and (−0.333, 0.333, 0) of the non-polar parent's cell", "what_changes": "the cell's width", "about": "These values are gathered from the members' own records, and the series may have further members that aren't given here. A pair of members is compared in the methods that have both. The methods disagree on it if two put it in opposite orders, each by more than any stated margin, and it's otherwise too close to tell if one is within that margin. Signs are counted likewise. A percentage is null where the mean size is within the margin. Agreement between methods doesn't show that they're right.", "quantities": [{"quantity": "the defect's binding energy to the wall, in eV", "methods_and_checks": ["Plane-wave PAW DFT at 0 K in the DFT code. The structures are r²SCAN+rVV10's, and the other methods are single points on those, scaled to their own lattices. No measured binding energy was found. In cells of 1.5 to 2.25 times the area, those of 54 cases in wurtzites changed on average by 7% of their mean size (one more took another form), three in PbTiO₃ by 27% and nine in HfO₂ by 23%."], "members": [{"member": "one defect to 93 Å²", "r²SCAN+rVV10": 0.206, "r²SCAN": 0.199, "PBEsol": 0.206, "LDA": 0.216, "HSE06": 0.207}, {"member": "one defect to 185 Å²", "r²SCAN+rVV10": 0.228, "r²SCAN": 0.22, "PBEsol": 0.226, "LDA": 0.237, "HSE06": 0.229}], "agreement": {"margin": 0.02, "all methods": {"on_each_member's_sign": {"agree": 2, "disagree": 0}, "on_each_pair's_order": {"agree": 0, "disagree": 0, "too_close_to_tell": 1}}, "r²SCAN against r²SCAN+rVV10": {"on_each_member's_sign": {"agree": 2, "disagree": 0}, "on_each_pair's_order": {"agree": 1, "disagree": 0}, "mean_difference": -0.0075, "mean_absolute_difference_as_percent_of_the_mean_size": 3.5, "mean_absolute_difference_in_changes_between_members_as_percent_of_their_mean_size": 4.5}, "PBEsol against r²SCAN+rVV10": {"on_each_member's_sign": {"agree": 2, "disagree": 0}, "on_each_pair's_order": {"agree": 0, "disagree": 0, "too_close_to_tell": 1}, "mean_difference": -0.001, "mean_absolute_difference_as_percent_of_the_mean_size": 0.5, "mean_absolute_difference_in_changes_between_members_as_percent_of_their_mean_size": 9.1}, "LDA against r²SCAN+rVV10": {"on_each_member's_sign": {"agree": 2, "disagree": 0}, "on_each_pair's_order": {"agree": 1, "disagree": 0}, "mean_difference": 0.0095, "mean_absolute_difference_as_percent_of_the_mean_size": 4.4, "mean_absolute_difference_in_changes_between_members_as_percent_of_their_mean_size": 4.5}, "HSE06 against r²SCAN+rVV10": {"on_each_member's_sign": {"agree": 2, "disagree": 0}, "on_each_pair's_order": {"agree": 1, "disagree": 0}, "mean_difference": 0.001, "mean_absolute_difference_as_percent_of_the_mean_size": 0.5, "mean_absolute_difference_in_changes_between_members_as_percent_of_their_mean_size": 0.0}}}, {"quantity": "the highest climb to pass the defect, in the harder direction, less the clean wall's barrier, in eV", "methods_and_checks": ["Plane-wave PAW DFT at 0 K in the DFT code. The structures are r²SCAN+rVV10's, and the other methods are single points on those, scaled to their own lattices. These barriers are for a periodic cell, and none has been checked against a measurement. In AlN eight defects' effects on one changed by 100% of their mean size, on average, in a cell of twice the area. The wall was held flat, so that all the rows of atoms in one plane reverse together. A wall that moves row by row meets lower barriers."], "members": [{"member": "one defect to 93 Å²", "r²SCAN+rVV10": 0.243, "r²SCAN": 0.234, "PBEsol": 0.237, "LDA": 0.249, "HSE06": 0.238}, {"member": "one defect to 185 Å²", "note": "Band 1 didn't fully converge, and the largest force at its top is 0.01 eV/Å.", "r²SCAN+rVV10": 0.239, "r²SCAN": 0.23, "PBEsol": 0.235, "LDA": 0.243, "HSE06": 0.236}], "agreement": {"margin": 0.02, "all methods": {"on_each_member's_sign": {"agree": 2, "disagree": 0}, "on_each_pair's_order": {"agree": 0, "disagree": 0, "too_close_to_tell": 1}}, "r²SCAN against r²SCAN+rVV10": {"on_each_member's_sign": {"agree": 2, "disagree": 0}, "on_each_pair's_order": {"agree": 0, "disagree": 0, "too_close_to_tell": 1}, "mean_difference": -0.009, "mean_absolute_difference_as_percent_of_the_mean_size": 3.7, "mean_absolute_difference_in_changes_between_members_as_percent_of_their_mean_size": null}, "PBEsol against r²SCAN+rVV10": {"on_each_member's_sign": {"agree": 2, "disagree": 0}, "on_each_pair's_order": {"agree": 0, "disagree": 0, "too_close_to_tell": 1}, "mean_difference": -0.005, "mean_absolute_difference_as_percent_of_the_mean_size": 2.1, "mean_absolute_difference_in_changes_between_members_as_percent_of_their_mean_size": null}, "LDA against r²SCAN+rVV10": {"on_each_member's_sign": {"agree": 2, "disagree": 0}, "on_each_pair's_order": {"agree": 0, "disagree": 0, "too_close_to_tell": 1}, "mean_difference": 0.005, "mean_absolute_difference_as_percent_of_the_mean_size": 2.1, "mean_absolute_difference_in_changes_between_members_as_percent_of_their_mean_size": null}, "HSE06 against r²SCAN+rVV10": {"on_each_member's_sign": {"agree": 2, "disagree": 0}, "on_each_pair's_order": {"agree": 0, "disagree": 0, "too_close_to_tell": 1}, "mean_difference": -0.004, "mean_absolute_difference_as_percent_of_the_mean_size": 1.7, "mean_absolute_difference_in_changes_between_members_as_percent_of_their_mean_size": null}}}]}